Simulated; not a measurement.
{"formula": "Fr2Mg2S3", "space_group": "C2/m", "property": "relaxed structure and formation energy", "method": {"name": "r²SCAN+rVV10", "program": "dft", "known_error": "On compounds with a large volume per atom in our tests, it missed measured formation enthalpies by 0.06 eV per atom and volumes by 1.7% on average."}, "notes": ["A learned potential took the relaxation's first steps, and DFT finished it. No distortion of lower symmetry was looked for, except any that an order of spins or orbitals brings, so the crystal may be unstable against one.", "The values with spin–orbit coupling rest on a further run, with no atom moved. All the others leave it out.", "The hull is built from a list of measured and predicted phases of these elements, in the same method. Most of those were relaxed by a learned potential and then loosely by DFT, which in a few left the potential's cell as it was.", "A label such as S1 counts that element's sites, in the structure's order.", "Our list of phases has no other structure of this formula, so none was compared.", "Nearly all the compounds of Fr from which the hull is built are copies of like elements' compounds, so a missing competing phase is likelier than usual.", "Francium has no stable isotope, so this crystal is radioactive.", "The gap in r²SCAN+rVV10 is typically 20 to 30% too narrow, by our tests."], "values": {"formation_energy_eV_per_atom": -1.542, "energy_above_hull_meV_per_atom": 23, "band_gap_eV": 2.64, "gap_is_direct": false, "least_direct_gap_eV": 2.68, "density_g_per_cm3": 4.66, "volume_Å3_per_atom": 30.08, "magnetic_order": "none", "formation_energy_with_spin_orbit_eV_per_atom": -1.544, "band_gap_with_spin_orbit_eV": 2.64, "least_direct_gap_with_spin_orbit_eV": 2.67, "dimensions_of_bonding": 3, "is_polar": false, "nearest_neighbours_Å": {"Mg–S": 2.37, "Fr–S": 3.43}, "neighbours": {"Fr": "7 S at 3.43 to 3.97 Å", "Mg": "4 S (1 at 2.37, 2 at 2.50 and 1 at 2.51 Å) [MgS₄ tetrahedron, angles 101 to 114°]", "S1": "2 Mg at 2.37 Å (180° apart) and 4 Fr at 3.43 Å", "S2": "3 Mg (2 at 2.50 and 1 at 2.51 Å) and 5 Fr (2 at 3.80, 2 at 3.81 and 1 at 3.97 Å)"}, "shortest_distances_of_other_pairs_Å": {"Mg–Mg": 3.19}, "lowest_mixture_of_other_formulas": [{"formula": "Fr2Mg3S4", "space_group": "Ibam", "share_of_atoms": 0.643, "formation_energy_eV_per_atom": -1.608, "structure_is_by_analogy": true}, {"formula": "Fr2MgS2", "space_group": "Ibam", "share_of_atoms": 0.357, "formation_energy_eV_per_atom": -1.486, "structure_is_by_analogy": true}], "energy_above_that_mixture_meV_per_atom": 23}, "structure": {"cell": {"a": 13.7, "b": 4.182, "c": 8.826, "beta": 123.63}, "sites": [["Fr", "4i", 0.4257, 0, 0.6437], ["Mg", "4i", 0.1923, 0, 0.0645], ["S", "2a", 0, 0, 0], ["S", "4i", 0.1953, 0, 0.7833]], "relaxed_in": "r²SCAN+rVV10", "before_relaxation": {"source": "a guess, made by putting other elements into another crystal's structure, with its cell estimated from like compounds, by learned potentials and a fit to DFT's volumes", "space_group": "C2/m", "cell": {"a": 13.91, "b": 4.245, "c": 8.723, "beta": 122.86}, "sites": [["Fr", "4i", 0.4308, 0, 0.6478], ["Mg", "4i", 0.1913, 0, 0.0661], ["S", "2a", 0, 0, 0], ["S", "4i", 0.1966, 0, 0.7799]]}}, "notes_on_the_results": {"notes": ["Through its 4 S, Mg shares edges with 2 Mg, and corners with 3 Mg (Mg–S–Mg 113 to 180°). That count leaves out Fr.", "The formation energy is relative to bcc Fr (a calculated form, as the solid has never been made), hcp Mg and orthorhombic S₈.", "The relaxed crystal is itself among the listed phases, one built by analogy with a form of Cs₂Mg₂S₃.", "No moments survive from a start with parallel spins.", "The band gap is indirect, from the zone-boundary point k = (1, 0, −0.5) to Γ. The least direct gap lies at Γ. Here k is in the reciprocal axes of the conventional cell."]}, "run_times": {"relaxation_and_ground_state": ["The learned potential PET-MAD, first guess at the structure, which DFT may not use (7 atoms): 10 s on 4 vCPUs (AMD EPYC).", "r²SCAN+rVV10 single point, 3 runs (7 atoms): from 23 s (36 k-points) to 59 s (48 k-points, spin-polarised) on 4 vCPUs (Intel Xeon), summing to 2.0 min.", "r²SCAN+rVV10 relaxation (7 atoms, 48 k-points, 6 steps): 78 s on 4 vCPUs (Intel Xeon).", "r²SCAN+rVV10 single point with band energies, 2 runs (7 atoms, 48 k-points): 20 s (bands at 10 k-points) and 33 s (bands at 88 k-points) on 4 vCPUs (Intel Xeon).", "r²SCAN+rVV10+SOC single point with band energies (7 atoms, 36 k-points, bands at 11 k-points): 26 s on 16 vCPUs (Intel Xeon).", "Together these used 24 vCPU-minutes."]}}